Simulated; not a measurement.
{"material": "Fm-3m Cs₂GeF₆(111) on Fm-3m K₂Pt(111)", "family": "junctions of semiconductors and insulators", "design": {"substrate": "K2Pt", "film": "Cs2GeF6", "fit": 1}, "method": "One abrupt interface between two stoichiometric slabs in vacuum, at 0 K, with the film strained to the substrate. Indices are on the axes of each space group's standard setting. Each crystal was relaxed beforehand in r²SCAN+rVV10 in VASP. The learned potential PET-MAD ranked its faces and endings, and with D3 chose the arrangement, and but for magnetic metals and some other magnets set the film's thinning and inner displacements and each slab's far face, which DFT holds as they are. r²SCAN+rVV10 in our DFT code (PAW, 480 eV, dipole correction) relaxed up to 6 Å on each side of the interface, and the same atoms of each slab alone, for up to three pairs of endings. The values are those of the pair with the highest work of separation less the cost of its two cuts, which is the potential's less what the bare slabs gain in DFT. Band edges are those of the unstrained bulk crystals in HSE06, plus any spin–orbit shift from r²SCAN in VASP, lined up by the atoms' potentials in each slab's middle, and followed to the interface along any field there.", "check_against_measurements": {"summary": "The valence offsets were compared with published measurements on 103 pairs, whatever face was measured, and the conduction offsets on 40, many of them derived from measured gaps. They were 0.91 and 0.93 eV off (root mean square). Half of the valence offsets were within 0.38 eV, but 19 missed by over 1 eV, and the worst by 3.9 eV. Sorted afterwards, those with a face that is said to be made neutral by a partly filled plane, or with a warning of a field, did no better than predicting no change, and those with a gap of over 6 eV were about 1.2 eV off. The work and the dipole are unchecked. About a fifth of the library was added after this comparison: most of its magnets, ordered alloys and semimetals, every crystal of over 24 atoms, and those with Pr, Nd or a noble gas.", "properties": {"valence offset": {"bar": "missed, with a mean error in a change of 0.92 eV, against a bar of 0.35 and 1.76 for predicting no change", "least_change_taken_as_resolved": "0.95 eV"}, "conduction offset": {"bar": "missed, with a mean error in a change of 0.70 eV, against a bar of 0.35 and 1.42 for predicting no change", "least_change_taken_as_resolved": "0.95 eV"}}}, "known_limit": "Our DFT code often warns that a k-mesh, which is shifted off Γ, lacks the crystal's symmetry. For 107 bulk crystals with that warning, the HSE06 gaps were within 0.1 eV of VASP's. Its effect on the slabs is untested.", "warnings": ["Nothing tests how far the two crystals would react in time, or whether this interface could be grown. Other faces, endings or oxygen contents can give very different values."], "substrate": {"formula": "K2Pt", "space_group": "Fm-3m", "lattice_lengths_A": [7.495, 7.495, 7.495], "face": "(111)", "cells_in_the_ending": 1, "outer_planes_before_relaxing": "K, Pt at 1.1 Å, K at 2.2 Å", "on_the_relaxed_bare_face": "each element's outermost atom lies at a depth of 0.0 Å for K and 1.1 Å for Pt", "hse06_gap_eV": 1.82, "r2scan_rvv10_gap_without_spin_orbit_coupling_eV": 1.55, "spin_orbit_coupling_included": true, "bare_ionisation_energy_eV": 2.95, "bare_electron_affinity_eV": 1.12}, "film": {"formula": "Cs2GeF6", "space_group": "Fm-3m", "lattice_lengths_A": [8.836, 8.836, 8.836], "face": "(111)", "cells_in_the_ending": 1, "outer_planes_before_relaxing": "CsF₃, Ge at 1.3 Å, CsF₃ at 2.4 Å", "on_the_relaxed_bare_face": "each element's outermost atom lies at a depth of 0.0 Å for Cs, 0.3 Å for F and 1.3 Å for Ge", "note": "The lattice lengths are the unstrained crystal's, and the bare levels the strained film's.", "hse06_gap_eV": 8.79, "r2scan_rvv10_gap_without_spin_orbit_coupling_eV": 7.32, "spin_orbit_coupling_included": true, "bare_ionisation_energy_eV": 9.41, "bare_electron_affinity_eV": 0.62}, "fit": "3 cells of Cs₂GeF₆(111) on 4 of K₂Pt(111), with [2-1-1] along [10-1], in 97.3 Å² and 180 atoms; the film is strained by −2.1% and −2.1% in the plane and +1.8% along its normal", "values": {"valence_offset_eV": -6.66, "conduction_offset_eV": 0.31, "work_of_separation_J_per_m2": 0.25, "shortest_distance_across_A": 2.83, "interface_dipole_eV": -0.2, "alignment": "straddling (type I), with the lower conduction edge in K₂Pt and the higher valence edge in K₂Pt"}, "standard_errors": {}, "definitions": {"valence_offset_eV": "The film's valence edge less the substrate's.", "conduction_offset_eV": "The film's conduction edge less the substrate's.", "work_of_separation_J_per_m2": "The energy to part the interface into two relaxed slabs, with the film still strained.", "shortest_distance_across_A": "The shortest distance between an atom of the substrate and one of the film.", "interface_dipole_eV": "How far joining raises the film's levels against the substrate's, from where a common vacuum level puts them."}, "search": ["the learned potential PET-MAD, with D3's dispersion, relaxed 32 placings, and has a work of separation of 0.46 J/m² for this one", "K₂Pt ends, before relaxing and in one cell of its face, in K, Pt at 1.1 Å, K at 2.2 Å", "Cs₂GeF₆ ends, before relaxing and in one cell of its face, in CsF₃, Ge at 1.3 Å, CsF₃ at 2.4 Å"], "other_endings": [], "bonding": "shortest distance across 2.83 Å (F–K, the film's atom first); contacts within 1.17 times their covalent radii and 0.7 Å of both atoms' shortest: F–K 6.2 per nm² at 2.83–2.92 Å, Cs–K 3.1 per nm² at 3.33–3.34 Å, Cs–Pt 3.1 per nm² at 3.55–3.56 Å", "structure": {"cell_A": [[10.6, 0.0, 0.0], [-5.3, 9.18, 0.0], [0.0, 0.0, 57.6]], "symbols": "K Pt K K Pt K K Pt K K Pt K K Pt K K Pt K K Pt K K Pt K K Pt K K Pt K K Pt K K Pt K K Pt K K Pt K K Pt K K Pt K K Pt K K Pt K K Pt K K Pt K K Pt K K Pt K K Pt K K Pt K Cs F F F Ge F F F Cs Cs F F F Ge F F F Cs Cs F F F Ge F F F Cs Cs F F F Ge F F F Cs Cs F F F Ge F F F Cs Cs F F F Ge F F F Cs Cs F F F Ge F F F Cs Cs F F F Ge F F F Cs Cs F F F Ge F F F Cs Cs F F F Ge F F F Cs Cs F F F Ge F F F Cs Cs F F F Ge F F F Cs", "substrate_atoms": 72, "positions_from_the_learned_potential_A": [[0.01, 0.01, 6.52], [2.66, 1.54, 7.68], [0.01, 3.07, 8.76], [2.65, 1.53, 10.91], [0.0, 3.06, 11.98], [0.0, 0.0, 13.06], [0.0, 3.06, 15.22], [0.0, 0.0, 16.31], [2.65, 1.53, 17.39], [0.0, 0.0, 19.55], [2.65, 1.53, 20.63], [0.0, 3.06, 21.72], [2.65, 1.53, 23.88], [-0.0, 3.06, 24.96], [10.58, 0.0, 26.09], [0.02, 3.04, 28.18], [-0.08, 0.16, 29.25], [2.64, 1.51, 30.84], [-2.64, 4.6, 6.52], [0.01, 6.13, 7.68], [-2.64, 7.66, 8.76], [0.0, 6.12, 10.91], [-2.65, 7.65, 11.98], [-2.65, 4.59, 13.06], [-2.65, 7.65, 15.22], [-2.65, 4.59, 16.31], [-0.0, 6.12, 17.39], [-2.65, 4.59, 19.55], [0.0, 6.12, 20.63], [-2.65, 7.65, 21.72], [0.0, 6.12, 23.88], [-2.65, 7.65, 24.96], [-2.65, 4.59, 26.06], [-2.68, 7.65, 28.18], [7.94, 4.56, 29.19], [0.2, 5.56, 30.49], [5.31, 0.01, 6.52], [7.96, 1.54, 7.68], [5.31, 3.07, 8.76], [7.95, 1.53, 10.91], [5.3, 3.06, 11.98], [5.3, 0.0, 13.06], [5.3, 3.06, 15.22], [5.3, 0.0, 16.31], [7.95, 1.53, 17.39], [5.3, 0.0, 19.55], [7.95, 1.53, 20.63], [5.3, 3.06, 21.72], [7.95, 1.53, 23.88], [5.3, 3.06, 24.96], [0.0, 9.15, 26.09], [5.29, 3.02, 28.17], [-0.14, 8.99, 29.25], [7.38, 1.58, 30.49], [2.66, 4.6, 6.52], [5.31, 6.13, 7.68], [2.66, 7.66, 8.76], [5.3, 6.12, 10.91], [2.65, 7.65, 11.98], [2.65, 4.59, 13.06], [2.65, 7.65, 15.22], [2.65, 4.59, 16.31], [5.3, 6.12, 17.39], [2.65, 4.59, 19.55], [5.3, 6.12, 20.63], [2.65, 7.65, 21.72], [5.3, 6.12, 23.88], [2.65, 7.65, 24.96], [2.67, 4.6, 26.09], [2.64, 7.63, 28.33], [2.85, 4.53, 29.25], [5.65, 6.53, 30.49], [2.64, 7.59, 51.08], [-2.95, 7.59, 50.79], [0.13, 5.81, 50.79], [5.43, 0.18, 50.79], [6.17, 1.47, 49.77], [4.7, 7.59, 48.71], [6.9, 0.19, 48.71], [1.6, 5.8, 48.71], [-0.9, 7.59, 48.36], [6.17, 1.47, 45.84], [0.57, 7.54, 45.57], [-1.58, 8.87, 45.57], [-1.66, 6.35, 45.57], [-0.89, 7.59, 44.51], [-2.35, 7.63, 43.45], [-0.2, 6.3, 43.45], [-0.12, 8.83, 43.45], [2.64, 7.59, 43.18], [-0.89, 7.59, 40.65], [4.1, 7.54, 40.37], [1.95, 8.87, 40.37], [1.87, 6.35, 40.37], [2.64, 7.59, 39.31], [1.18, 7.63, 38.26], [3.33, 6.3, 38.25], [3.41, 8.83, 38.25], [6.17, 1.47, 37.98], [2.64, 7.61, 35.53], [-2.94, 7.6, 35.01], [0.11, 5.82, 34.99], [5.44, 0.22, 34.99], [6.17, 1.52, 33.97], [4.73, 7.58, 32.89], [6.91, 0.26, 32.89], [1.57, 5.81, 32.89], [-0.89, 7.7, 32.82], [7.94, 4.53, 51.08], [2.35, 4.53, 50.79], [5.43, 2.75, 50.79], [5.43, 6.3, 50.79], [6.17, 7.59, 49.77], [-0.6, 4.53, 48.71], [6.9, 6.31, 48.71], [6.9, 2.74, 48.71], [4.4, 4.53, 48.36], [6.17, 7.59, 45.84], [5.87, 4.48, 45.57], [3.72, 5.81, 45.57], [3.64, 3.29, 45.57], [4.41, 4.53, 44.51], [2.95, 4.57, 43.45], [5.1, 3.24, 43.45], [5.18, 5.77, 43.45], [7.94, 4.53, 43.18], [4.41, 4.53, 40.65], [-1.2, 4.48, 40.37], [-3.35, 5.81, 40.37], [7.17, 3.29, 40.37], [7.94, 4.53, 39.31], [6.48, 4.57, 38.26], [8.63, 3.24, 38.25], [-1.89, 5.77, 38.25], [6.17, 7.59, 37.98], [7.94, 4.54, 35.53], [2.33, 4.54, 34.99], [5.43, 2.78, 35.01], [5.45, 6.32, 34.99], [6.19, 7.6, 33.97], [-0.61, 4.53, 32.89], [6.93, 6.34, 32.9], [6.89, 2.78, 32.89], [4.33, 4.51, 32.82], [2.64, 1.47, 51.08], [7.65, 1.47, 50.79], [5.43, 8.87, 50.79], [0.13, 3.24, 50.79], [0.87, 4.53, 49.77], [4.7, 1.47, 48.71], [1.6, 3.25, 48.71], [-3.7, 8.86, 48.71], [9.7, 1.47, 48.36], [0.87, 4.53, 45.84], [0.57, 1.42, 45.57], [-1.58, 2.75, 45.57], [8.94, 0.23, 45.57], [9.71, 1.47, 44.51], [8.25, 1.51, 43.45], [10.4, 0.18, 43.45], [-0.12, 2.71, 43.45], [2.64, 1.47, 43.18], [9.71, 1.47, 40.65], [4.1, 1.42, 40.37], [1.95, 2.75, 40.37], [1.87, 0.23, 40.37], [2.64, 1.47, 39.31], [1.18, 1.51, 38.26], [3.33, 0.18, 38.25], [3.41, 2.71, 38.25], [0.87, 4.53, 37.98], [2.64, 1.49, 35.58], [7.65, 1.5, 34.99], [5.44, 8.87, 34.99], [0.12, 3.26, 35.0], [0.85, 4.53, 33.96], [4.66, 1.52, 32.92], [1.6, 3.23, 32.92], [-3.65, 8.9, 32.92], [-0.82, 1.44, 32.81]], "relaxed_positions_A": [[0.01, 0.01, 6.52], [2.66, 1.54, 7.68], [0.01, 3.07, 8.76], [2.65, 1.53, 10.91], [0.0, 3.06, 11.98], [0.0, 0.0, 13.06], [0.0, 3.06, 15.22], [0.0, 0.0, 16.31], [2.65, 1.53, 17.39], [0.0, 0.0, 19.55], [2.65, 1.53, 20.63], [0.0, 3.06, 21.72], [2.65, 1.53, 23.88], [0.0, 3.06, 24.96], [10.57, 0.01, 26.08], [0.01, 3.05, 28.12], [-0.13, 0.24, 29.39], [2.64, 1.51, 30.67], [-2.64, 4.6, 6.52], [0.01, 6.13, 7.68], [-2.64, 7.66, 8.76], [0.0, 6.12, 10.91], [-2.65, 7.65, 11.98], [-2.65, 4.59, 13.06], [-2.65, 7.65, 15.22], [-2.65, 4.59, 16.31], [0.0, 6.12, 17.39], [-2.65, 4.59, 19.55], [0.0, 6.12, 20.63], [-2.65, 7.65, 21.72], [0.0, 6.12, 23.88], [-2.65, 7.65, 24.96], [-2.65, 4.59, 26.04], [-2.67, 7.64, 28.13], [7.94, 4.57, 29.25], [0.2, 5.55, 30.39], [5.31, 0.01, 6.52], [7.96, 1.54, 7.68], [5.31, 3.07, 8.76], [7.95, 1.53, 10.91], [5.3, 3.06, 11.98], [5.3, 0.0, 13.06], [5.3, 3.06, 15.22], [5.3, 0.0, 16.31], [7.95, 1.53, 17.39], [5.3, 0.0, 19.55], [7.95, 1.53, 20.63], [5.3, 3.06, 21.72], [7.95, 1.53, 23.88], [5.3, 3.06, 24.96], [0.0, 9.14, 26.08], [5.3, 3.03, 28.12], [-0.17, 8.92, 29.39], [7.37, 1.61, 30.39], [2.66, 4.6, 6.52], [5.31, 6.13, 7.68], [2.66, 7.66, 8.76], [5.3, 6.12, 10.91], [2.65, 7.65, 11.98], [2.65, 4.59, 13.06], [2.65, 7.65, 15.22], [2.65, 4.59, 16.31], [5.3, 6.12, 17.39], [2.65, 4.59, 19.55], [5.3, 6.12, 20.63], [2.65, 7.65, 21.72], [5.3, 6.12, 23.88], [2.65, 7.65, 24.96], [2.67, 4.61, 26.08], [2.65, 7.63, 28.32], [2.94, 4.55, 29.39], [5.66, 6.55, 30.39], [2.63, 7.61, 50.97], [-2.95, 7.61, 50.67], [0.12, 5.83, 50.68], [5.42, 0.2, 50.68], [6.17, 1.49, 49.66], [4.69, 7.61, 48.6], [6.9, 0.21, 48.6], [1.6, 5.82, 48.6], [-0.9, 7.61, 48.25], [6.17, 1.49, 45.73], [0.56, 7.56, 45.45], [-1.58, 8.89, 45.45], [-1.66, 6.37, 45.45], [-0.89, 7.61, 44.39], [-2.35, 7.66, 43.34], [-0.2, 6.32, 43.33], [-0.13, 8.85, 43.33], [2.64, 7.61, 43.06], [-0.9, 7.61, 40.53], [4.1, 7.56, 40.26], [1.95, 8.89, 40.26], [1.87, 6.37, 40.26], [2.64, 7.61, 39.2], [1.18, 7.66, 38.14], [3.33, 6.32, 38.14], [3.41, 8.85, 38.14], [6.17, 1.49, 37.87], [2.64, 7.61, 35.33], [-2.95, 7.6, 35.04], [0.12, 5.82, 35.03], [5.44, 0.23, 35.03], [6.17, 1.51, 33.98], [4.72, 7.59, 32.94], [6.92, 0.25, 32.94], [1.58, 5.82, 32.94], [-0.91, 7.72, 32.66], [7.93, 4.55, 50.97], [2.35, 4.55, 50.67], [5.42, 2.77, 50.68], [5.42, 6.32, 50.68], [6.17, 7.61, 49.66], [-0.61, 4.55, 48.6], [6.9, 6.33, 48.6], [6.9, 2.76, 48.6], [4.4, 4.55, 48.25], [6.17, 7.61, 45.73], [5.86, 4.5, 45.45], [3.72, 5.83, 45.45], [3.64, 3.31, 45.45], [4.41, 4.55, 44.39], [2.95, 4.6, 43.34], [5.09, 3.26, 43.33], [5.17, 5.79, 43.33], [7.94, 4.55, 43.06], [4.4, 4.55, 40.53], [-1.2, 4.5, 40.26], [-3.35, 5.83, 40.26], [7.17, 3.31, 40.26], [7.94, 4.55, 39.2], [6.48, 4.6, 38.14], [8.63, 3.26, 38.14], [-1.89, 5.79, 38.14], [6.17, 7.61, 37.87], [7.94, 4.55, 35.32], [2.33, 4.55, 35.03], [5.44, 2.77, 35.04], [5.45, 6.33, 35.03], [6.19, 7.6, 33.99], [-0.6, 4.54, 32.93], [6.92, 6.34, 32.93], [6.9, 2.77, 32.93], [4.32, 4.49, 32.66], [2.63, 1.49, 50.97], [7.65, 1.49, 50.67], [5.42, 8.89, 50.68], [0.12, 3.26, 50.68], [0.87, 4.55, 49.66], [4.69, 1.49, 48.6], [1.6, 3.27, 48.6], [-3.7, 8.88, 48.6], [9.7, 1.49, 48.25], [0.87, 4.55, 45.73], [0.56, 1.44, 45.45], [-1.58, 2.77, 45.45], [8.94, 0.25, 45.45], [9.71, 1.49, 44.39], [8.25, 1.54, 43.34], [10.39, 0.2, 43.33], [-0.13, 2.73, 43.33], [2.64, 1.49, 43.06], [9.7, 1.49, 40.53], [4.1, 1.44, 40.26], [1.95, 2.77, 40.26], [1.87, 0.25, 40.26], [2.64, 1.49, 39.2], [1.18, 1.54, 38.14], [3.33, 0.2, 38.14], [3.41, 2.73, 38.14], [0.87, 4.55, 37.87], [2.64, 1.49, 35.39], [7.64, 1.5, 35.03], [5.44, 8.88, 35.03], [0.13, 3.27, 35.04], [0.86, 4.54, 33.98], [4.66, 1.52, 32.98], [1.61, 3.23, 32.97], [-3.65, 8.91, 32.98], [-0.79, 1.44, 32.66]], "largest_force_eV_per_A": 0.066}, "run_times": ["structure search with the learned potential PET-MAD and D3 (180 atoms): 485 s on 16 vCPUs (AMD EPYC).", "r²SCAN+rVV10 potentials and edges of a bulk crystal in our DFT code, 2 runs (3 to 9 atoms): 5 to 7 s each on 16 vCPUs (AMD EPYC).", "HSE06 band edges of a bulk crystal in our DFT code, 2 runs (3 to 9 atoms): 7 s each on 16 vCPUs (AMD EPYC).", "r²SCAN+rVV10 relaxation of a slab in our DFT code, 3 runs (72 to 180 atoms): 48 to 819 s each on 16 vCPUs (Intel Xeon).", "r²SCAN+rVV10 single point of a slab in our DFT code, 3 runs (72 to 180 atoms): 35 to 126 s each on 16 vCPUs (AMD EPYC, Intel Xeon)."]}